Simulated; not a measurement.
{"material": "Fm-3m NaF(100) on P4₁2₁2 SiO₂(001)", "family": "junctions of semiconductors and insulators", "design": {"substrate": "SiO2 P4_12_12", "film": "NaF", "fit": 1}, "method": "One abrupt interface between two stoichiometric slabs in vacuum, at 0 K, with the film strained to the substrate. Indices are on the axes of each space group's standard setting. Each crystal was relaxed beforehand in r²SCAN+rVV10 in VASP. The learned potential PET-MAD ranked its faces and endings, and with D3 chose the arrangement, and but for magnetic metals and some other magnets set the film's thinning and inner displacements and each slab's far face, which DFT holds as they are. r²SCAN+rVV10 in our DFT code (PAW, 480 eV, dipole correction) relaxed up to 6 Å on each side of the interface, and the same atoms of each slab alone, for up to three pairs of endings. The values are those of the pair with the highest work of separation less the cost of its two cuts, which is the potential's. That pair's bare substrate is then looked up in a table, made once beforehand, of the slabs that this library's calculations relaxed for the same cut of that face. The lowest in the same cell and on the same k-mesh is taken, unless one on another mesh, or in a smaller cell that tiles this one, is clearly lower. Any with more paired anions is passed over. The table's slab is run as it stands, in this cell and on this k-mesh, and here it's 0.98 J/m² lower than the search's own. So the work of separation, the substrate's bare levels and the dipole are that slab's. The bare film is the search's own, and may not be its lowest. The film is then joined to that slab again, as it is wherever under 0.5 J/m² of work is left. On that build the new cell ends 0.10 J/m² above the first, so the first is reported, with none of its values from that build. The field that carries the joined cell's band edges to the interface is still fitted with the search's own slab. Band edges are those of the unstrained bulk crystals in HSE06, plus any spin–orbit shift, lined up by the atoms' potentials in each slab's middle, and followed to the interface along any field there.", "check_against_measurements": {"summary": "The valence offsets were compared with published measurements on 103 pairs, whatever face was measured, and the conduction offsets on 40, many of them derived from measured gaps. They were 0.91 and 0.93 eV off (root mean square). Half of the valence offsets were within 0.38 eV, but 19 missed by over 1 eV, and the worst by 3.9 eV. Sorted afterwards, those with a face that is said to be made neutral by a partly filled plane, or with a warning of a field, did no better than predicting no change, and those with a gap of over 6 eV were about 1.2 eV off. The work and the dipole are unchecked. About a fifth of the library was added after this comparison: most of its magnets, ordered alloys and semimetals, every crystal of over 24 atoms, and those with Pr, Nd or a noble gas.", "properties": {"valence offset": {"bar": "missed, with a mean error in a change of 0.92 eV, against a bar of 0.35 and 1.76 for predicting no change", "least_change_taken_as_resolved": "0.95 eV"}, "conduction offset": {"bar": "missed, with a mean error in a change of 0.70 eV, against a bar of 0.35 and 1.42 for predicting no change", "least_change_taken_as_resolved": "0.95 eV"}}}, "known_limit": "Our DFT code often warns that a k-mesh, which is shifted off Γ, lacks the crystal's symmetry. For 107 bulk crystals with that warning, the HSE06 gaps were within 0.1 eV of VASP's. Its effect on the slabs is untested.", "warnings": ["Nothing tests how far the two crystals would react in time, or whether this interface could be grown. Other faces, endings or oxygen contents can give very different values."], "caution": "Some of these results are doubtful; see the notes after them.", "substrate": {"formula": "SiO2", "space_group": "P4_12_12", "lattice_lengths_A": [4.954, 4.954, 6.855], "face": "(001)", "cells_in_the_ending": 1, "outer_planes_before_relaxing": "O, Si at 1.3 Å, O at 1.7 Å, O at 2.5 Å", "on_the_relaxed_bare_face": "each element's outermost atom lies at a depth of 0.0 Å for O and 1.2 Å for Si", "hse06_gap_eV": 7.56, "r2scan_rvv10_gap_without_spin_orbit_coupling_eV": 6.27, "spin_orbit_coupling_included": false, "bare_ionisation_energy_eV": 9.43, "bare_electron_affinity_eV": 1.87}, "film": {"formula": "NaF", "space_group": "Fm-3m", "lattice_lengths_A": [4.546, 4.546, 4.546], "face": "(100)", "cells_in_the_ending": 1, "outer_planes_before_relaxing": "NaF, NaF at 2.3 Å", "on_the_relaxed_bare_face": "each element's outermost atom lies at a depth of 0.0 Å for F and 0.0 Å for Na", "note": "The lattice lengths are the unstrained crystal's, and the bare levels the strained film's.", "hse06_gap_eV": 8.84, "r2scan_rvv10_gap_without_spin_orbit_coupling_eV": 7.39, "spin_orbit_coupling_included": false, "bare_ionisation_energy_eV": 8.29, "bare_electron_affinity_eV": -0.55}, "fit": "5 cells of NaF(100) on 2 of SiO₂(001), with [031] along [110], in 49.1 Å² and 146 atoms; the film is strained by −2.5% and −2.5% in the plane and +1.1% along its normal", "values": {"valence_offset_eV": -0.01, "conduction_offset_eV": 1.27, "work_of_separation_J_per_m2": 0.27, "shortest_distance_across_A": 1.62, "interface_dipole_eV": -1.15, "alignment": "between types I and II, as the two valence edges are nearly level"}, "standard_errors": {}, "definitions": {"valence_offset_eV": "The film's valence edge less the substrate's.", "conduction_offset_eV": "The film's conduction edge less the substrate's.", "work_of_separation_J_per_m2": "The energy to part the interface into two relaxed slabs, with the film still strained.", "shortest_distance_across_A": "The shortest distance between an atom of the substrate and one of the film.", "interface_dipole_eV": "How far joining raises the film's levels against the substrate's, from where a common vacuum level puts them."}, "search": ["the learned potential PET-MAD, with D3's dispersion, relaxed 32 placings of 2 pairs of endings, and has a work of separation of 1.29 J/m² for this one, against its own bare slabs", "SiO₂ ends, before relaxing and in one cell of its face, in O, Si at 1.3 Å, O at 1.7 Å, O at 2.5 Å", "NaF ends, before relaxing and in one cell of its face, in NaF, NaF at 2.3 Å"], "other_endings": ["with SiO₂ ending in O, Si at 0.4 Å, O at 0.9 Å, O at 1.7 Å, the search's own cells rank 0.19 J/m² behind in the same DFT, and that pair was taken no further"], "bonding": "shortest distance across 1.62 Å (F–Si, the film's atom first); contacts within 1.17 times their covalent radii and 0.7 Å of both atoms' shortest: F–Si 2.0 per nm² at 1.62 Å, Na–O 6.1 per nm² at 2.22–2.45 Å", "structure": {"cell_A": [[4.954, 4.954, 0.0], [-4.954, 4.954, 0.0], [0.0, 0.0, 50.4]], "symbols": "O Si O O Si O O Si O O Si O O Si O O Si O O Si O O Si O O Si O O Si O O Si O O Si O O Si O O Si O O Si O O Si O O Si O O Si O O Si O O Si O O Si O O Si O Na F Na F Na F Na F Na F Na F Na F Na F Na F Na F Na F Na F Na F Na F Na F Na F Na F Na F Na F Na F Na F Na F Na F Na F Na F Na F Na F Na F Na F Na F Na F Na F Na F Na F Na F Na F Na F Na F Na F Na F", "substrate_atoms": 66, "positions_from_the_learned_potential_A": [[-1.91, 6.25, 6.61], [-3.05, 5.9, 7.53], [1.26, 4.46, 7.83], [1.22, 1.94, 8.6], [1.5, 3.45, 9.08], [3.04, 3.63, 9.55], [0.56, 3.79, 10.34], [3.99, 3.99, 10.81], [-1.18, 5.52, 11.25], [-1.3, 8.0, 12.07], [-1.51, 6.47, 12.52], [-3.05, 6.26, 12.97], [-0.57, 6.13, 13.78], [0.96, 0.96, 14.23], [1.17, 4.38, 14.68], [1.3, 1.91, 15.5], [1.51, 3.44, 15.95], [3.05, 3.65, 16.4], [0.57, 3.78, 17.21], [3.99, 3.99, 17.66], [-1.17, 5.52, 18.11], [-1.3, 8.0, 18.93], [-1.51, 6.47, 19.38], [-3.06, 6.2, 19.73], [-0.6, 6.19, 20.66], [-3.94, 5.9, 21.03], [0.96, 4.4, 21.6], [1.5, 1.92, 22.23], [1.55, 3.44, 22.75], [3.03, 3.92, 23.09], [0.58, 3.42, 24.08], [3.93, 4.51, 24.33], [3.34, 4.15, 25.71], [3.04, 6.25, 6.61], [1.91, 5.9, 7.53], [-3.69, 4.46, 7.83], [1.22, 6.89, 8.6], [-3.45, 3.45, 9.08], [-1.91, 3.63, 9.55], [0.56, 8.74, 10.34], [-0.97, 3.99, 10.81], [3.77, 5.52, 11.25], [-1.3, 3.05, 12.07], [-1.51, 1.51, 12.52], [1.91, 6.26, 12.97], [-0.57, 1.17, 13.78], [0.96, 5.92, 14.23], [-3.78, 4.38, 14.68], [1.3, 6.86, 15.5], [-3.44, 3.44, 15.95], [-1.91, 3.65, 16.4], [0.57, 8.73, 17.21], [-0.96, 3.99, 17.66], [3.78, 5.52, 18.11], [-1.3, 3.05, 18.93], [-1.51, 1.51, 19.38], [1.93, 6.24, 19.91], [-0.54, 1.18, 20.64], [0.92, 5.95, 21.14], [-3.68, 4.38, 21.54], [1.22, 6.89, 22.42], [1.46, 8.43, 22.86], [-1.97, 3.57, 23.43], [0.5, 8.91, 24.04], [-0.89, 2.77, 24.3], [-0.93, 1.2, 24.1], [1.31, 7.35, 43.75], [3.29, 6.36, 43.79], [-0.67, 8.35, 41.46], [1.32, 7.36, 41.45], [1.31, 7.35, 39.15], [-2.65, 4.38, 39.15], [3.29, 6.36, 36.85], [1.31, 7.35, 36.85], [1.31, 7.35, 34.55], [0.32, 5.37, 34.55], [3.31, 6.35, 32.23], [1.33, 7.36, 32.2], [1.33, 7.34, 29.89], [3.3, 6.35, 29.82], [3.17, 5.96, 27.3], [1.39, 7.35, 27.57], [0.32, 0.41, 43.75], [-2.65, 4.38, 43.79], [3.3, 6.36, 41.46], [0.32, 0.42, 41.45], [0.32, 0.41, 39.15], [1.31, 2.4, 39.15], [-2.65, 4.38, 36.85], [0.32, 0.41, 36.85], [0.32, 0.41, 34.55], [-0.67, 8.34, 34.55], [-2.66, 4.39, 32.2], [0.32, 0.4, 32.22], [0.35, 0.46, 29.81], [-2.6, 4.35, 29.76], [-2.81, 4.42, 27.44], [0.38, 0.72, 27.49], [-1.66, 6.36, 43.75], [0.32, 5.37, 43.79], [1.31, 2.4, 41.46], [-1.66, 6.37, 41.45], [-1.66, 6.36, 39.15], [-0.67, 8.34, 39.15], [0.32, 5.37, 36.85], [-1.66, 6.36, 36.85], [-1.66, 6.36, 34.55], [-2.65, 4.38, 34.55], [0.31, 5.38, 32.25], [-1.65, 6.36, 32.24], [-1.73, 6.4, 29.83], [0.25, 5.38, 29.93], [0.35, 5.47, 27.67], [-1.6, 6.24, 27.45], [2.3, 4.38, 43.75], [-0.67, 8.34, 43.79], [0.32, 5.37, 41.46], [2.31, 4.38, 41.45], [2.3, 4.38, 39.15], [3.29, 6.36, 39.15], [-0.67, 8.34, 36.85], [2.3, 4.38, 36.85], [2.3, 4.38, 34.55], [1.31, 2.4, 34.55], [-0.67, 8.33, 32.21], [2.3, 4.39, 32.27], [2.27, 4.35, 30.03], [-0.64, 8.37, 29.85], [-0.69, 8.34, 27.57], [1.97, 4.16, 27.92], [-0.67, 3.39, 43.75], [1.31, 2.4, 43.79], [-2.65, 4.38, 41.46], [-0.67, 3.39, 41.45], [-0.67, 3.39, 39.15], [0.32, 5.37, 39.15], [1.31, 2.4, 36.85], [-0.67, 3.39, 36.85], [-0.67, 3.39, 34.55], [3.29, 6.36, 34.55], [1.31, 2.39, 32.31], [-0.69, 3.39, 32.27], [-0.63, 3.35, 30.03], [1.3, 2.39, 30.14], [1.75, 2.51, 26.55], [-1.16, 3.09, 25.87]], "relaxed_positions_A": [[-1.91, 6.25, 6.61], [-3.05, 5.9, 7.53], [1.26, 4.46, 7.83], [1.22, 1.94, 8.6], [1.5, 3.45, 9.08], [3.04, 3.63, 9.55], [0.56, 3.79, 10.34], [3.99, 3.99, 10.81], [-1.18, 5.52, 11.25], [-1.3, 8.0, 12.07], [-1.51, 6.47, 12.52], [-3.05, 6.26, 12.97], [-0.57, 6.13, 13.78], [0.96, 0.96, 14.23], [1.17, 4.38, 14.68], [1.3, 1.91, 15.5], [1.51, 3.44, 15.95], [3.05, 3.65, 16.4], [0.57, 3.78, 17.21], [3.99, 3.99, 17.66], [-1.17, 5.52, 18.11], [-1.3, 8.0, 18.93], [-1.51, 6.47, 19.38], [-3.06, 6.2, 19.72], [-0.6, 6.18, 20.66], [-3.94, 5.89, 21.03], [0.98, 4.38, 21.58], [1.51, 1.9, 22.22], [1.56, 3.43, 22.74], [3.04, 3.91, 23.07], [0.58, 3.42, 24.06], [3.94, 4.51, 24.32], [3.34, 4.14, 25.7], [3.04, 6.25, 6.61], [1.91, 5.9, 7.53], [-3.69, 4.46, 7.83], [1.22, 6.89, 8.6], [-3.45, 3.45, 9.08], [-1.91, 3.63, 9.55], [0.56, 8.74, 10.34], [-0.97, 3.99, 10.81], [3.77, 5.52, 11.25], [-1.3, 3.05, 12.07], [-1.51, 1.51, 12.52], [1.91, 6.26, 12.97], [-0.57, 1.17, 13.78], [0.96, 5.92, 14.23], [-3.78, 4.38, 14.68], [1.3, 6.86, 15.5], [-3.44, 3.44, 15.95], [-1.91, 3.65, 16.4], [0.57, 8.73, 17.21], [-0.96, 3.99, 17.66], [3.78, 5.52, 18.11], [-1.3, 3.05, 18.93], [-1.51, 1.51, 19.38], [1.93, 6.24, 19.9], [-0.54, 1.18, 20.64], [0.92, 5.93, 21.13], [-3.69, 4.37, 21.52], [1.22, 6.87, 22.42], [1.46, 8.41, 22.84], [-1.97, 3.56, 23.41], [0.5, 8.9, 24.03], [-0.88, 2.76, 24.27], [-0.92, 1.19, 24.07], [1.31, 7.36, 43.77], [3.29, 6.37, 43.81], [-0.67, 8.35, 41.48], [1.32, 7.36, 41.47], [1.31, 7.36, 39.16], [-2.65, 4.38, 39.16], [3.29, 6.37, 36.87], [1.31, 7.36, 36.87], [1.31, 7.36, 34.57], [0.32, 5.38, 34.57], [3.3, 6.36, 32.24], [1.33, 7.36, 32.22], [1.34, 7.35, 29.9], [3.3, 6.36, 29.85], [3.17, 5.98, 27.29], [1.4, 7.36, 27.57], [0.32, 0.42, 43.77], [-2.65, 4.39, 43.81], [3.3, 6.37, 41.48], [0.32, 0.43, 41.47], [0.32, 0.42, 39.16], [1.31, 2.4, 39.16], [-2.65, 4.38, 36.87], [0.32, 0.42, 36.87], [0.32, 0.42, 34.57], [-0.67, 8.35, 34.57], [-2.66, 4.4, 32.22], [0.32, 0.4, 32.24], [0.35, 0.48, 29.82], [-2.6, 4.36, 29.78], [-2.8, 4.43, 27.46], [0.38, 0.72, 27.49], [-1.66, 6.37, 43.77], [0.32, 5.38, 43.81], [1.31, 2.41, 41.48], [-1.66, 6.37, 41.47], [-1.66, 6.37, 39.16], [-0.67, 8.35, 39.16], [0.32, 5.38, 36.87], [-1.66, 6.37, 36.87], [-1.66, 6.37, 34.57], [-2.65, 4.38, 34.57], [0.31, 5.39, 32.26], [-1.65, 6.37, 32.25], [-1.72, 6.41, 29.85], [0.25, 5.39, 29.94], [0.36, 5.47, 27.67], [-1.59, 6.25, 27.49], [2.3, 4.38, 43.77], [-0.67, 8.35, 43.81], [0.32, 5.38, 41.48], [2.31, 4.39, 41.47], [2.3, 4.38, 39.16], [3.29, 6.37, 39.16], [-0.67, 8.35, 36.87], [2.3, 4.38, 36.87], [2.3, 4.38, 34.57], [1.31, 2.4, 34.57], [-0.66, 8.34, 32.22], [2.3, 4.39, 32.29], [2.28, 4.36, 30.03], [-0.63, 8.37, 29.86], [-0.68, 8.35, 27.57], [1.99, 4.18, 27.93], [-0.67, 3.39, 43.77], [1.31, 2.4, 43.81], [-2.65, 4.39, 41.48], [-0.67, 3.4, 41.47], [-0.67, 3.39, 39.16], [0.32, 5.38, 39.16], [1.31, 2.4, 36.87], [-0.67, 3.39, 36.87], [-0.67, 3.39, 34.57], [3.29, 6.37, 34.57], [1.31, 2.39, 32.32], [-0.69, 3.4, 32.28], [-0.63, 3.36, 30.04], [1.29, 2.4, 30.14], [1.75, 2.51, 26.6], [-1.17, 3.07, 25.84]], "largest_force_eV_per_A": 0.039}, "notes_on_the_results": {"warnings": ["The joined cell has rearranged, moving an atom of O in SiO₂ by 2.5 Å and an atom of F in NaF by 1.9 Å, and another search could end elsewhere.", "The crystals have begun to react or mix, and the values include that. These atoms have lost at least half of their shortest bonds to their own crystal, and are bonded to the other: 1 F of NaF (from Na to Si).", "Alone, the slab of SiO₂ has rearranged, moving an atom of O by 2.6 Å. Its bare levels are that slab's, and the work is measured against it.", "The comparison with measurements had each search's own bare slabs and joined cell, so it doesn't test a work that is found this way."]}, "run_times": ["structure search with the learned potential PET-MAD and D3 (146 atoms): 423 s on 16 vCPUs (AMD EPYC).", "r²SCAN+rVV10 potentials and edges of a bulk crystal in our DFT code, 2 runs (2 to 12 atoms): 4 s each on 16 vCPUs (AMD EPYC).", "HSE06 band edges of a bulk crystal in our DFT code, 2 runs (2 to 12 atoms): 6 to 8 s each on 16 vCPUs (AMD EPYC).", "r²SCAN+rVV10 relaxation of a slab in our DFT code, 5 runs (66 to 146 atoms): 30 to 163 s each on 16 vCPUs (AMD EPYC, Intel Xeon).", "r²SCAN+rVV10 single point of a slab in our DFT code, 5 runs (66 to 146 atoms): 28 to 99 s each on 16 vCPUs (AMD EPYC).", "r²SCAN+rVV10 single point of the table's slab in our DFT code (66 atoms): 57 s on 16 vCPUs (Intel Xeon).", "r²SCAN+rVV10 single point of a slab in our DFT code, 2 runs (146 atoms): 99 to 151 s each on 16 vCPUs (AMD EPYC, Intel Xeon).", "r²SCAN+rVV10 single point of a slab in our DFT code, 2 runs (66 to 80 atoms): 42 to 76 s each on 8 vCPUs (AMD EPYC).", "potentials and band edges of a bulk crystal in our DFT code, in r²SCAN+rVV10, 2 runs (2 to 12 atoms): 5 s each on 16 vCPUs (Intel Xeon).", "search of a film's placings with the learned potential PET-MAD and D3 (146 atoms): 85 s on 16 vCPUs (AMD EPYC).", "r²SCAN+rVV10 relaxation of a slab in our DFT code (146 atoms): 167 s on 16 vCPUs (Intel Xeon).", "HSE06 band edges of SiO₂, at listed points and over the zone, in our DFT code (12 atoms): 13 s on 16 vCPUs (AMD EPYC).", "HSE06 band edges of NaF, at listed points and over the zone, in our DFT code (2 atoms): 7 s on 16 vCPUs (AMD EPYC)."]}